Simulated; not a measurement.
{"formula": "Zr3Au4Ge2", "space_group": "P-62m", "property": "plasma frequency and Fermi velocity", "method": {"name": "r²SCAN", "program": "The DFT code and BoltzTraP2 26.3.1", "known_error": "In our tests on 28 metals, its plasma frequencies missed the measured ones by 13% in the median and were mostly too high, most of all in the magnets Fe and FeSn, at 1.7 and 2.6 times the measured."}, "notes": ["BoltzTraP2 interpolated the bands from 252 irreducible k-points. The sums over the Fermi surface are at 300 K, without spin–orbit coupling. The plasma frequency is Drude's, unscreened. All electrons are taken to have one mean free path λ, which isn't calculated. Correlations that make electrons heavier are left out."], "structure": {"cell": {"a": 6.981, "c": 3.963}, "sites": [["Zr", "3f", 0.4052, 0, 0], ["Au", "1a", 0, 0, 0], ["Au", "3g", 0.7247, 0, 0.5], ["Ge", "2d", "1/3", "2/3", 0.5]], "relaxed_in": "r²SCAN", "starting_structure": "a guess, made by putting other elements into another crystal's structure, and relaxing or resizing it with learned potentials"}, "values": {"plasma_frequency_eV": 2.28, "rms_fermi_velocity_1e5_m_per_s": 2.92, "resistivity_times_mean_free_path_1e-16_ohm_m2": 33.5, "lowest_plasma_frequency_eV": 2.08, "highest_plasma_frequency_eV": 2.64, "resistivity_times_mean_free_path_along_best_axis_1e-16_ohm_m2": 28.6, "resistivity_times_mean_free_path_along_worst_axis_1e-16_ohm_m2": 36.6}, "ground_state": {"method": "r²SCAN", "program": "dft", "energy_above_hull_meV_per_atom": 44, "magnetic_order": "none"}, "notes_on_the_results": {"notes": ["The plasma frequency is 2.08 eV in the ab plane and 2.64 along c, with a root mean square of 2.28. On their own k-mesh, these sums have 0.43 states per eV and atom at the Fermi level.", "The resistivity times λ is 36.6 × 10⁻¹⁶ Ω m² in the ab plane and 28.6 along c, with a harmonic mean of 33.5."]}, "run_times": {"this_property": ["r²SCAN single point with band energies (9 atoms, 360 k-points, bands at 56 k-points): 27 s on 4 vCPUs (AMD EPYC).", "r²SCAN single point with band energies, 4 runs (9 atoms, 360 k-points): from 12 s (bands at 126 k-points) to 34 s (bands at 320 k-points) on 16 vCPUs (AMD EPYC), summing to 89 s.", "BoltzTraP2, band interpolation and Boltzmann transport, 3 runs (9 atoms, 6 bands): from 3 s (126 irreducible k-points) to 4 s (252 irreducible k-points) on 4 vCPUs (AMD EPYC), summing to 11 s.", "Together these used 26 vCPU-minutes."]}}